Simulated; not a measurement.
{"material": "P4/nmm SrTiN₂(001) on P4₂/nmc ZrO₂(001)", "family": "junctions of semiconductors and insulators", "design": {"substrate": "ZrO2 P4_2/nmc", "film": "SrTiN2", "fit": 1}, "method": "One abrupt interface between two stoichiometric slabs in vacuum, at 0 K, with the film strained to the substrate. Indices are on the axes of each space group's standard setting. Each crystal was relaxed beforehand in r²SCAN+rVV10 in VASP. The learned potential PET-MAD ranked its faces and endings, and with D3 chose the arrangement, and but for magnetic metals and some other magnets set the film's thinning and inner displacements and each slab's far face, which DFT holds as they are. r²SCAN+rVV10 in our DFT code (PAW, 480 eV, dipole correction) relaxed up to 6 Å on each side of the interface, and the same atoms of each slab alone, for up to three pairs of endings. The values are those of the pair with the highest work of separation less the cost of its two cuts, which is the potential's less what the bare slabs gain in DFT. Band edges are those of the unstrained bulk crystals in HSE06, plus any spin–orbit shift from r²SCAN in VASP, lined up by the atoms' potentials in each slab's middle, and followed to the interface along any field there.", "check_against_measurements": {"summary": "The valence offsets were compared with published measurements on 103 pairs, whatever face was measured, and the conduction offsets on 40, many of them derived from measured gaps. They were 0.91 and 0.93 eV off (root mean square). Half of the valence offsets were within 0.38 eV, but 19 missed by over 1 eV, and the worst by 3.9 eV. Sorted afterwards, those with a face that is said to be made neutral by a partly filled plane, or with a warning of a field, did no better than predicting no change, and those with a gap of over 6 eV were about 1.2 eV off. The work and the dipole are unchecked. About a fifth of the library was added after this comparison: most of its magnets, ordered alloys and semimetals, every crystal of over 24 atoms, and those with Pr, Nd or a noble gas.", "properties": {"valence offset": {"bar": "missed, with a mean error in a change of 0.92 eV, against a bar of 0.35 and 1.76 for predicting no change", "least_change_taken_as_resolved": "0.95 eV"}, "conduction offset": {"bar": "missed, with a mean error in a change of 0.70 eV, against a bar of 0.35 and 1.42 for predicting no change", "least_change_taken_as_resolved": "0.95 eV"}}}, "warnings": ["Nothing tests how far the two crystals would react in time, or whether this interface could be grown. Other faces, endings or oxygen contents can give very different values."], "caution": "Some of these results are doubtful; see the notes after them.", "substrate": {"formula": "ZrO2", "space_group": "P4_2/nmc", "lattice_lengths_A": [3.596, 3.596, 5.201], "face": "(001)", "cells_in_the_ending": 1, "outer_planes_before_relaxing": "O, Zr at 1.0 Å, O at 2.1 Å, O at 2.6 Å", "on_the_relaxed_bare_face": "each element's outermost atom lies at a depth of 0.0 Å for O and 0.9 Å for Zr", "hse06_gap_eV": 5.69, "r2scan_rvv10_gap_without_spin_orbit_coupling_eV": 4.58, "spin_orbit_coupling_included": true, "bare_ionisation_energy_eV": 8.9, "bare_electron_affinity_eV": 3.2}, "film": {"formula": "SrTiN2", "space_group": "P4/nmm", "lattice_lengths_A": [3.877, 3.877, 7.692], "face": "(001)", "cells_in_the_ending": 1, "outer_planes_before_relaxing": "SrN, Ti at 1.9 Å, N₂ at 2.6 Å", "on_the_relaxed_bare_face": "each element's outermost atom lies at a depth of 0.0 Å for Sr, 0.1 Å for N and 1.9 Å for Ti", "note": "The lattice lengths are the unstrained crystal's, and the bare levels the strained film's.", "hse06_gap_eV": 1.92, "r2scan_rvv10_gap_without_spin_orbit_coupling_eV": 1.15, "spin_orbit_coupling_included": true, "bare_ionisation_energy_eV": 3.53, "bare_electron_affinity_eV": 1.62}, "fit": "4 cells of SrTiN₂(001) on 5 of ZrO₂(001), with [010] along [120], in 64.7 Å² and 201 atoms; the film is strained by +3.7% and +3.7% in the plane and −2.4% along its normal", "values": {"valence_offset_eV": 3.76, "conduction_offset_eV": -0.01, "work_of_separation_J_per_m2": 0.87, "shortest_distance_across_A": 2.04, "interface_dipole_eV": -1.6, "alignment": "between types I and II, as the two conduction edges are nearly level"}, "standard_errors": {}, "definitions": {"valence_offset_eV": "The film's valence edge less the substrate's.", "conduction_offset_eV": "The film's conduction edge less the substrate's.", "work_of_separation_J_per_m2": "The energy to part the interface into two relaxed slabs, with the film still strained.", "shortest_distance_across_A": "The shortest distance between an atom of the substrate and one of the film.", "interface_dipole_eV": "How far joining raises the film's levels against the substrate's, from where a common vacuum level puts them."}, "search": ["the learned potential PET-MAD, with D3's dispersion, relaxed 32 placings, and has a work of separation of 1.08 J/m² for this one", "ZrO₂ ends, before relaxing and in one cell of its face, in O, Zr at 1.0 Å, O at 2.1 Å, O at 2.6 Å", "SrTiN₂ ends, before relaxing and in one cell of its face, in SrN, Ti at 1.9 Å, N₂ at 2.6 Å"], "other_endings": [], "bonding": "shortest distance across 2.04 Å (N–Zr, the film's atom first); contacts within 1.17 times their covalent radii and 0.7 Å of both atoms' shortest: N–Zr 1.5 per nm² at 2.04 Å, Sr–O 9.3 per nm² at 2.44–2.76 Å", "structure": {"cell_A": [[3.596, 7.192, 0.0], [-7.192, 3.596, 0.0], [0.0, 0.0, 53.76]], "symbols": "O Zr O O Zr O O Zr O O Zr O O Zr O O Zr O O Zr O O Zr O O Zr O O Zr O O Zr O O Zr O O Zr O O Zr O O Zr O O Zr O O Zr O O Zr O O Zr O O Zr O O Zr O O Zr O O Zr O O Zr O O Zr O O Zr O O Zr O O Zr O O Zr O O Zr O O Zr O O Zr O O Zr O O Zr O O Zr O Sr N Ti N N Ti N Sr Sr N Ti N N Ti N Sr Sr N Ti N N Ti N Sr Sr N Ti N N Ti N Sr Sr N Ti N N Ti N Sr Sr N Ti N N Ti N Sr Sr N Ti N N Ti N Sr Sr N Ti N N Ti N Sr Sr N Ti N N Ti N Sr Sr N Ti N N Ti N Sr Sr N Ti N N Ti N Sr Sr N Ti N N Ti N Sr", "substrate_atoms": 105, "positions_from_the_learned_potential_A": [[-1.82, 3.6, 6.84], [-1.81, 5.4, 7.78], [-3.61, 5.4, 8.72], [-1.81, 3.6, 9.45], [-3.61, 3.6, 10.42], [-3.6, 5.4, 11.43], [-1.8, 3.6, 12.03], [-1.8, 5.39, 13.04], [-3.6, 5.39, 14.08], [-1.8, 3.6, 14.6], [-3.6, 3.6, 15.64], [-3.6, 5.39, 16.68], [-1.8, 3.6, 17.2], [-1.8, 5.39, 18.24], [-3.57, 5.29, 19.28], [-1.73, 3.48, 19.83], [-3.49, 3.62, 20.76], [-3.7, 5.36, 21.91], [-1.63, 3.7, 22.48], [-1.83, 5.53, 23.44], [-3.62, 5.89, 24.43], [-1.82, 7.2, 6.84], [-1.81, 9.0, 7.78], [-3.61, 9.0, 8.72], [-1.81, 7.2, 9.45], [-3.61, 7.19, 10.42], [-3.6, 8.99, 11.43], [-1.8, 7.19, 12.03], [-1.8, 8.99, 13.04], [-3.6, 8.99, 14.08], [-1.8, 7.19, 14.6], [-3.6, 7.19, 15.64], [-3.6, 8.99, 16.68], [-1.8, 7.19, 17.2], [-1.8, 8.99, 18.24], [-3.6, 8.97, 19.3], [-1.82, 7.16, 19.97], [-3.63, 7.3, 20.93], [-3.71, 9.06, 21.88], [-1.72, 7.4, 22.85], [-1.58, 8.8, 24.56], [-3.81, 8.81, 24.63], [-5.41, 3.6, 6.84], [-5.41, 5.4, 7.78], [-0.02, 1.81, 8.72], [-5.41, 3.6, 9.45], [3.58, 7.19, 10.42], [-0.01, 1.8, 11.43], [-5.4, 3.6, 12.03], [-5.39, 5.39, 13.04], [0.0, 1.8, 14.08], [-5.39, 3.6, 14.6], [0.0, 0.0, 15.64], [0.0, 1.8, 16.68], [-5.39, 3.6, 17.2], [-5.39, 5.39, 18.24], [0.01, 1.67, 19.26], [-5.39, 3.51, 20.02], [3.49, 7.18, 20.76], [0.26, 1.7, 21.87], [-5.29, 3.51, 24.12], [-5.34, 5.41, 23.47], [0.06, 1.94, 24.49], [1.78, 3.6, 6.84], [1.78, 5.4, 7.78], [-0.02, 5.4, 8.72], [1.78, 3.6, 9.45], [-0.02, 3.6, 10.42], [-0.01, 5.4, 11.43], [1.8, 3.6, 12.03], [1.8, 5.39, 13.04], [0.0, 5.39, 14.08], [-5.39, 7.19, 14.6], [0.0, 3.6, 15.64], [0.0, 5.39, 16.68], [-5.39, 7.19, 17.2], [1.8, 5.39, 18.24], [0.0, 5.23, 19.26], [-5.35, 7.12, 19.87], [0.05, 3.72, 20.88], [-0.07, 5.54, 21.83], [1.7, 3.71, 22.53], [1.82, 5.47, 23.47], [-0.07, 5.52, 24.46], [1.78, 7.2, 6.84], [-1.81, 1.8, 7.78], [-3.61, 1.81, 8.72], [1.78, 7.2, 9.45], [-0.02, 7.19, 10.42], [-0.01, 8.99, 11.43], [1.8, 7.19, 12.03], [-1.8, 1.8, 13.04], [-3.6, 1.8, 14.08], [1.8, 7.19, 14.6], [0.0, 7.19, 15.64], [-3.6, 1.8, 16.68], [1.8, 7.19, 17.2], [-1.8, 1.8, 18.24], [-0.02, 8.99, 19.31], [1.69, 7.16, 19.82], [-0.03, 7.4, 20.97], [-3.47, 1.97, 21.92], [1.83, 7.26, 22.48], [-1.59, 1.88, 23.34], [-3.07, 1.75, 24.63], [2.23, 6.78, 46.92], [-4.07, 7.66, 46.83], [-4.07, 7.67, 45.03], [1.33, 4.97, 44.4], [-3.17, 9.46, 44.4], [2.23, 6.77, 43.77], [2.23, 6.76, 41.96], [-4.07, 7.67, 41.89], [2.22, 6.77, 39.4], [-4.07, 7.66, 39.34], [-4.07, 7.67, 37.53], [1.33, 4.97, 36.9], [-3.17, 9.46, 36.9], [2.22, 6.77, 36.26], [2.23, 6.76, 34.45], [-4.07, 7.67, 34.38], [2.22, 6.77, 31.89], [-4.07, 7.66, 31.83], [-4.07, 7.66, 30.0], [1.32, 4.99, 29.48], [-3.13, 9.45, 29.34], [2.19, 6.78, 28.78], [2.12, 6.87, 27.04], [-4.06, 7.31, 26.62], [0.43, 3.18, 46.92], [-5.86, 4.06, 46.83], [-5.86, 4.07, 45.03], [-0.47, 1.37, 44.4], [-4.97, 5.87, 44.4], [0.43, 3.17, 43.77], [0.43, 3.17, 41.96], [-5.87, 4.07, 41.89], [0.43, 3.17, 39.4], [-5.86, 4.07, 39.34], [-5.87, 4.07, 37.53], [-0.47, 1.37, 36.9], [-4.97, 5.87, 36.9], [0.43, 3.17, 36.26], [0.43, 3.17, 34.45], [-5.87, 4.07, 34.38], [0.43, 3.17, 31.89], [-5.86, 4.07, 31.83], [-5.85, 4.07, 30.0], [-0.48, 1.35, 29.46], [-4.94, 5.86, 29.47], [0.45, 3.15, 28.86], [0.49, 3.17, 27.11], [-6.36, 4.15, 26.56], [-1.37, 8.58, 46.92], [-0.47, 5.86, 46.83], [-0.47, 5.87, 45.03], [-2.27, 6.77, 44.4], [0.43, 7.67, 44.4], [-1.37, 8.56, 43.77], [-1.37, 8.56, 41.96], [-0.47, 5.87, 41.89], [-1.37, 8.57, 39.4], [-0.47, 5.87, 39.34], [-0.47, 5.87, 37.53], [-2.27, 6.77, 36.9], [0.43, 7.66, 36.9], [-1.37, 8.56, 36.26], [-1.37, 8.56, 34.45], [-0.47, 5.87, 34.38], [-1.37, 8.57, 31.89], [-0.47, 5.87, 31.83], [-0.47, 5.88, 30.02], [-2.25, 6.82, 29.35], [0.37, 7.69, 29.35], [-1.45, 8.58, 28.64], [-1.55, 8.56, 26.66], [-0.31, 5.72, 26.86], [-3.17, 4.98, 46.92], [-2.27, 2.27, 46.83], [-2.27, 2.27, 45.03], [-4.07, 3.17, 44.4], [-1.37, 4.07, 44.4], [-3.17, 4.97, 43.77], [-3.17, 4.97, 41.96], [-2.27, 2.27, 41.89], [-3.17, 4.97, 39.4], [-2.27, 2.27, 39.34], [-2.27, 2.27, 37.53], [-4.07, 3.17, 36.9], [-1.37, 4.07, 36.9], [-3.17, 4.97, 36.26], [-3.17, 4.97, 34.45], [-2.27, 2.27, 34.38], [-3.17, 4.97, 31.89], [-2.27, 2.27, 31.83], [-2.28, 2.26, 30.02], [-4.08, 3.11, 29.33], [-1.37, 4.07, 29.5], [-3.13, 4.94, 28.79], [-2.93, 4.91, 27.05], [-2.3, 2.35, 26.84]], "relaxed_positions_A": [[-1.82, 3.6, 6.84], [-1.81, 5.4, 7.78], [-3.61, 5.4, 8.72], [-1.81, 3.6, 9.45], [-3.61, 3.6, 10.42], [-3.6, 5.4, 11.43], [-1.8, 3.6, 12.03], [-1.8, 5.39, 13.04], [-3.6, 5.39, 14.08], [-1.8, 3.6, 14.6], [-3.6, 3.6, 15.64], [-3.6, 5.39, 16.68], [-1.8, 3.6, 17.2], [-1.8, 5.39, 18.24], [-3.57, 5.28, 19.24], [-1.72, 3.5, 19.81], [-3.49, 3.62, 20.76], [-3.72, 5.35, 21.88], [-1.66, 3.71, 22.45], [-1.87, 5.53, 23.43], [-3.63, 5.92, 24.4], [-1.82, 7.2, 6.84], [-1.81, 9.0, 7.78], [-3.61, 9.0, 8.72], [-1.81, 7.2, 9.45], [-3.61, 7.19, 10.42], [-3.6, 8.99, 11.43], [-1.8, 7.19, 12.03], [-1.8, 8.99, 13.04], [-3.6, 8.99, 14.08], [-1.8, 7.19, 14.6], [-3.6, 7.19, 15.64], [-3.6, 8.99, 16.68], [-1.8, 7.19, 17.2], [-1.8, 8.99, 18.24], [-3.61, 9.02, 19.27], [-1.84, 7.19, 19.91], [-3.61, 7.31, 20.98], [-3.71, 9.09, 21.86], [-1.77, 7.36, 22.7], [-1.61, 8.81, 24.58], [-3.83, 8.79, 24.58], [-5.41, 3.6, 6.84], [-5.41, 5.4, 7.78], [-0.02, 1.81, 8.72], [-5.41, 3.6, 9.45], [3.58, 7.19, 10.42], [-0.01, 1.8, 11.43], [-5.4, 3.6, 12.03], [-5.39, 5.39, 13.04], [0.0, 1.8, 14.08], [-5.39, 3.6, 14.6], [0.0, 0.0, 15.64], [0.0, 1.8, 16.68], [-5.39, 3.6, 17.2], [-5.39, 5.39, 18.24], [0.01, 1.7, 19.23], [-5.39, 3.54, 19.99], [3.47, 7.19, 20.76], [0.24, 1.72, 21.84], [-5.31, 3.53, 24.12], [-5.36, 5.42, 23.49], [0.04, 1.95, 24.47], [1.78, 3.6, 6.84], [1.78, 5.4, 7.78], [-0.02, 5.4, 8.72], [1.78, 3.6, 9.45], [-0.02, 3.6, 10.42], [-0.01, 5.4, 11.43], [1.8, 3.6, 12.03], [1.8, 5.39, 13.04], [0.0, 5.39, 14.08], [-5.39, 7.19, 14.6], [0.0, 3.6, 15.64], [0.0, 5.39, 16.68], [-5.39, 7.19, 17.2], [1.8, 5.39, 18.24], [0.01, 5.26, 19.24], [-5.33, 7.14, 19.85], [0.08, 3.7, 20.89], [-0.04, 5.52, 21.8], [1.71, 3.72, 22.51], [1.79, 5.49, 23.48], [-0.12, 5.59, 24.44], [1.78, 7.2, 6.84], [-1.81, 1.8, 7.78], [-3.61, 1.81, 8.72], [1.78, 7.2, 9.45], [-0.02, 7.19, 10.42], [-0.01, 8.99, 11.43], [1.8, 7.19, 12.03], [-1.8, 1.8, 13.04], [-3.6, 1.8, 14.08], [1.8, 7.19, 14.6], [0.0, 7.19, 15.64], [-3.6, 1.8, 16.68], [1.8, 7.19, 17.2], [-1.8, 1.8, 18.24], [-0.02, 9.02, 19.27], [1.68, 7.2, 19.8], [-0.06, 7.38, 20.97], [-3.5, 1.96, 21.89], [1.81, 7.27, 22.45], [-1.62, 1.88, 23.35], [-3.08, 1.76, 24.61], [2.23, 6.78, 46.88], [-4.06, 7.67, 46.79], [-4.06, 7.67, 44.99], [1.33, 4.97, 44.36], [-3.17, 9.47, 44.36], [2.23, 6.77, 43.73], [2.23, 6.77, 41.92], [-4.07, 7.67, 41.85], [2.23, 6.77, 39.36], [-4.06, 7.67, 39.3], [-4.06, 7.67, 37.49], [1.33, 4.97, 36.85], [-3.16, 9.47, 36.85], [2.23, 6.77, 36.22], [2.23, 6.77, 34.4], [-4.07, 7.67, 34.34], [2.23, 6.77, 31.85], [-4.06, 7.67, 31.79], [-4.07, 7.67, 29.98], [1.32, 4.99, 29.42], [-3.13, 9.45, 29.3], [2.19, 6.78, 28.73], [2.13, 6.86, 26.97], [-4.07, 7.36, 26.68], [0.43, 3.19, 46.88], [-5.86, 4.07, 46.79], [-5.86, 4.08, 44.99], [-0.47, 1.38, 44.36], [-4.96, 5.87, 44.36], [0.43, 3.18, 43.73], [0.43, 3.17, 41.92], [-5.86, 4.08, 41.85], [0.43, 3.18, 39.36], [-5.86, 4.07, 39.3], [-5.86, 4.07, 37.49], [-0.47, 1.38, 36.85], [-4.96, 5.87, 36.85], [0.43, 3.18, 36.22], [0.43, 3.17, 34.4], [-5.86, 4.08, 34.34], [0.43, 3.18, 31.85], [-5.86, 4.07, 31.79], [-5.85, 4.07, 29.97], [-0.47, 1.36, 29.38], [-4.94, 5.87, 29.41], [0.46, 3.16, 28.8], [0.5, 3.2, 27.03], [-6.33, 4.19, 26.61], [-1.37, 8.58, 46.88], [-0.47, 5.87, 46.79], [-0.47, 5.87, 44.99], [-2.27, 6.77, 44.36], [0.43, 7.67, 44.36], [-1.37, 8.57, 43.73], [-1.37, 8.57, 41.92], [-0.47, 5.88, 41.85], [-1.37, 8.57, 39.36], [-0.47, 5.87, 39.3], [-0.47, 5.87, 37.49], [-2.26, 6.77, 36.85], [0.43, 7.67, 36.85], [-1.37, 8.57, 36.22], [-1.37, 8.57, 34.4], [-0.47, 5.88, 34.34], [-1.37, 8.57, 31.85], [-0.47, 5.87, 31.79], [-0.47, 5.88, 29.99], [-2.26, 6.83, 29.29], [0.37, 7.69, 29.3], [-1.45, 8.58, 28.63], [-1.56, 8.59, 26.6], [-0.31, 5.7, 26.87], [-3.16, 4.99, 46.88], [-2.26, 2.27, 46.79], [-2.26, 2.28, 44.99], [-4.06, 3.18, 44.36], [-1.37, 4.08, 44.36], [-3.16, 4.97, 43.73], [-3.16, 4.97, 41.92], [-2.27, 2.28, 41.85], [-3.17, 4.98, 39.36], [-2.26, 2.28, 39.3], [-2.27, 2.28, 37.49], [-4.06, 3.18, 36.85], [-1.37, 4.07, 36.85], [-3.17, 4.97, 36.22], [-3.16, 4.97, 34.4], [-2.27, 2.28, 34.34], [-3.17, 4.98, 31.85], [-2.26, 2.28, 31.79], [-2.27, 2.27, 29.99], [-4.08, 3.12, 29.29], [-1.37, 4.07, 29.43], [-3.12, 4.94, 28.72], [-2.95, 4.9, 26.98], [-2.32, 2.33, 26.85]], "largest_force_eV_per_A": 0.023}, "notes_on_the_results": {"warnings": ["The joined cell has rearranged, moving an atom of O in ZrO₂ by 1.7 Å, and another search could end elsewhere.", "The crystals have begun to react or mix, and the values include that. These atoms have lost at least half of their shortest bonds to their own crystal, and are bonded to the other: 1 O of ZrO₂ (from Zr to Sr)."]}, "run_times": ["structure search with the learned potential PET-MAD and D3 (201 atoms): 407 s on 16 vCPUs (AMD EPYC).", "r²SCAN+rVV10 potentials and edges of a bulk crystal in our DFT code, 2 runs (6 to 8 atoms): 4 to 14 s each on 16 vCPUs (AMD EPYC).", "HSE06 band edges of a bulk crystal in our DFT code, 2 runs (6 to 8 atoms): 4 to 6 s each on 16 vCPUs (AMD EPYC).", "r²SCAN+rVV10 relaxation of a slab in our DFT code, 3 runs (96 to 201 atoms): 61 to 555 s each on 16 vCPUs (AMD EPYC, Intel Xeon).", "r²SCAN+rVV10 single point of a slab in our DFT code (201 atoms): 230 s on 60 vCPUs (AMD EPYC).", "r²SCAN+rVV10 single point of a slab in our DFT code, 2 runs (96 to 105 atoms): 151 to 169 s each on 16 vCPUs (Intel Xeon)."]}